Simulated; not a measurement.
{"material": "amorphous Sb₂₄Ge₂₁Si₁₃Te₄₂", "family": "chalcogenide glasses", "design": {"Ge": 21, "As": 0, "Sb": 24, "Si": 13, "Ga": 0, "chalcogens": {"Te": 100}}, "nominal_atomic_percent": {"Sb": 24, "Ge": 21, "Si": 13, "Te": 42.0}, "method": "One small cell of this glass, which a learned potential quenched from the melt. r²SCAN-D3 in the DFT code relaxed the atoms without spin, in a cell whose volume the potential had set, and HSE06 was run on the result. A gap lies between a cell's highest filled and lowest empty levels at Γ. The gap without tail states leaves about four orbitals per hundred atoms out of each band. The formation energy is from the elements' crystals, with no correction. The quench is many orders of magnitude faster than any real melt's, and the glass has no hydrogen or pores, so a deposited film may be denser or lighter. This composition may crystallise or unmix when it is really melted. In tests r²SCAN-D3 lowered the potential's resting cells by 20 to 75 meV/atom, so the potential's structures are approximate.", "check_against_measurements": "None of these values has been checked against measurements.", "atoms_in_the_cell": {"Ge": 17, "Sb": 20, "Si": 10, "Te": 34}, "shows_crystalline_order": false, "formation_energy_ev_per_atom": 0.07, "r2scan_gap_ev": 0.365, "r2scan_gap_without_tail_states_ev": 1.01, "hse06_gap_ev": 0.569, "hse06_gap_without_tail_states_ev": 1.294, "relaxation": {"converged": true, "steps": 22, "energy_change_ev": -2.22, "largest_force_left_ev_per_angstrom": 0.021}, "structure_from_the_learned_potential": {"cubic_cell_side_angstrom": 13.785, "positions_angstrom": {"Ge": [[11.382, 8.978, 8.63], [10.49, 12.246, 13.124], [10.895, 5.358, 13.703], [0.419, 12.348, 12.316], [1.194, 1.028, 6.205], [5.915, 11.26, 10.836], [3.195, 1.692, 8.395], [8.539, 5.247, 10.29], [9.575, 2.158, 6.016], [2.922, 8.78, 5.125], [4.653, 6.56, 9.635], [12.122, 8.142, 10.842], [7.605, 6.975, 11.965], [4.332, 12.739, 0.21], [8.5, 2.997, 11.426], [4.931, 12.556, 8.812], [7.342, 4.507, 1.275]], "Sb": [[10.123, 9.558, 3.531], [7.906, 11.207, 4.293], [4.836, 11.29, 2.546], [3.874, 3.52, 2.542], [1.262, 10.587, 8.855], [10.858, 9.458, 12.87], [1.942, 3.228, 0.348], [12.973, 4.077, 8.27], [5.302, 9.535, 6.197], [8.494, 11.466, 7.105], [8.886, 8.678, 7.763], [3.26, 4.411, 6.78], [11.587, 6.272, 5.35], [13.027, 1.166, 8.557], [2.151, 5.516, 9.244], [13.382, 10.25, 0.297], [12.22, 11.468, 9.156], [12.337, 10.572, 5.1], [6.105, 1.737, 11.521], [10.54, 1.46, 10.292]], "Si": [[12.99, 5.469, 1.247], [4.451, 12.01, 6.431], [11.462, 0.561, 6.554], [12.502, 8.423, 6.613], [9.463, 7.792, 5.33], [4.834, 13.198, 4.398], [6.566, 0.929, 3.75], [7.939, 4.437, 3.67], [11.046, 12.023, 6.869], [7.166, 13.151, 11.775]], "Te": [[12.189, 0.54, 12.458], [10.139, 4.313, 7.699], [1.266, 5.98, 13.657], [8.946, 13.766, 3.695], [11.824, 12.101, 1.738], [5.028, 6.051, 1.604], [1.809, 13.599, 0.454], [12.902, 7.335, 2.972], [4.476, 9.105, 8.851], [7.315, 6.709, 4.598], [6.459, 5.134, 8.479], [8.04, 9.431, 11.078], [8.84, 6.939, 0.601], [1.138, 8.003, 7.117], [3.47, 6.257, 4.54], [13.496, 3.147, 2.073], [4.024, 10.541, 12.497], [5.028, 6.527, 12.225], [0.617, 3.867, 5.799], [10.319, 3.571, 3.779], [11.559, 5.561, 11.15], [2.573, 13.159, 9.937], [5.888, 1.822, 1.383], [8.029, 12.737, 0.288], [0.892, 8.661, 11.202], [2.65, 3.119, 10.6], [6.562, 2.957, 5.291], [12.904, 0.477, 4.527], [2.371, 9.984, 2.804], [1.891, 11.898, 6.207], [2.823, 0.873, 3.935], [9.616, 3.009, 0.068], [9.192, 12.771, 10.218], [5.982, 1.258, 8.693]]}}, "structure_relaxed_by_dft": {"cubic_cell_side_angstrom": 13.785, "positions_angstrom": {"Ge": [[11.208, 8.93, 8.545], [10.562, 12.29, 13.514], [10.735, 5.26, 0.128], [0.521, 12.914, 11.904], [1.268, 0.928, 6.247], [6.011, 11.17, 10.957], [3.52, 1.551, 8.225], [8.448, 5.185, 10.917], [9.588, 2.393, 6.515], [2.643, 8.81, 5.002], [5.284, 6.609, 9.578], [11.721, 8.268, 10.874], [7.499, 7.045, 12.277], [4.394, 12.535, 0.091], [8.539, 2.793, 11.715], [5.393, 12.469, 8.706], [7.159, 4.439, 1.166]], "Sb": [[9.974, 9.6, 3.445], [7.825, 11.224, 4.389], [4.609, 11.037, 2.526], [3.653, 3.508, 2.205], [1.219, 10.571, 8.836], [11.092, 9.653, 13.183], [1.734, 2.989, 0.013], [13.439, 3.846, 8.667], [5.09, 9.547, 5.875], [8.446, 11.54, 7.139], [8.701, 8.71, 7.656], [3.366, 4.586, 6.682], [11.61, 6.264, 5.246], [13.193, 0.967, 8.588], [2.759, 5.759, 9.182], [13.775, 10.569, 13.344], [12.162, 11.371, 9.102], [12.132, 10.648, 5.022], [6.07, 1.646, 11.548], [10.604, 1.393, 10.374]], "Si": [[12.961, 5.411, 1.236], [4.493, 12.053, 6.368], [11.475, 0.708, 6.612], [12.312, 8.469, 6.492], [9.437, 7.796, 5.254], [4.691, 13.112, 4.205], [6.418, 0.89, 3.689], [7.777, 4.337, 3.612], [10.998, 12.141, 6.877], [7.147, 13.088, 11.993]], "Te": [[12.106, 0.589, 12.699], [10.807, 4.497, 7.83], [0.898, 5.852, 13.299], [8.812, 0.074, 3.932], [12.263, 12.087, 1.698], [4.821, 6.052, 1.466], [1.857, 13.56, 0.409], [12.793, 7.372, 2.757], [4.53, 9.052, 8.588], [7.264, 6.608, 4.684], [7.286, 5.167, 8.556], [8.109, 9.452, 11.287], [8.756, 6.939, 0.822], [0.995, 8.221, 7.097], [3.329, 6.318, 4.443], [13.504, 3.082, 2.053], [3.949, 10.38, 12.36], [4.989, 6.423, 12.301], [0.718, 3.91, 6.068], [10.106, 3.388, 3.983], [11.118, 5.568, 11.263], [3.106, 13.273, 9.896], [5.888, 1.845, 1.307], [8.005, 12.691, 0.516], [0.54, 8.507, 10.959], [2.8, 3.151, 10.252], [6.167, 2.954, 5.075], [12.97, 0.5, 4.588], [1.956, 10.112, 2.807], [1.94, 11.998, 6.311], [2.705, 0.849, 3.884], [9.594, 2.842, 0.349], [9.11, 12.813, 10.355], [6.306, 1.287, 8.658]]}}, "run_times": ["a learned potential's quench at 0.5 K/ps in LAMMPS, 4 melts to a run, 4 runs (400 atoms): 4,263 to 4,429 s each on 4 vCPUs (Intel Xeon).", "a learned potential's quench of 6 small cells in LAMMPS (81 atoms): 281 s on 4 vCPUs (AMD EPYC).", "r²SCAN-D3 relaxation, 6 runs (78 to 83 atoms): 95 to 276 s each on 16 vCPUs (AMD EPYC).", "r²SCAN-D3 single point, 6 runs (78 to 83 atoms): 9 to 15 s each on 16 vCPUs (AMD EPYC, Intel Xeon).", "HSE06 single point, 6 runs (78 to 83 atoms): 28 to 43 s each on 16 vCPUs (AMD EPYC, Intel Xeon)."]}